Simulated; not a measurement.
{"formula": "Nb8Pd", "space_group": "I4/mmm", "property": "plasma frequency and Fermi velocity", "method": {"name": "r²SCAN", "program": "The DFT code and BoltzTraP2 26.3.1", "known_error": "In our tests on 28 metals, its plasma frequencies missed the measured ones by 13% in the median and were mostly too high, most of all in the magnets Fe and FeSn, at 1.7 and 2.6 times the measured."}, "notes": ["BoltzTraP2 interpolated the bands from 2418 irreducible k-points. The sums over the Fermi surface are at 300 K, without spin–orbit coupling. The plasma frequency is Drude's, unscreened. All electrons are taken to have one mean free path λ, which isn't calculated. Correlations that make electrons heavier are left out."], "structure": {"cell": {"a": 9.73, "c": 3.358}, "sites": [["Nb", "8h", 0.3331, 0.3331, 0], ["Nb", "8i", 0.3304, 0, 0], ["Pd", "2a", 0, 0, 0]], "relaxed_in": "r²SCAN", "starting_structure": "a guess, made by putting other elements into another crystal's structure, and relaxing or resizing it with learned potentials"}, "values": {"plasma_frequency_eV": 5.03, "rms_fermi_velocity_1e5_m_per_s": 4.56, "resistivity_times_mean_free_path_1e-16_ohm_m2": 9.63, "lowest_plasma_frequency_eV": 4.61, "highest_plasma_frequency_eV": 5.77, "resistivity_times_mean_free_path_along_best_axis_1e-16_ohm_m2": 7.34, "resistivity_times_mean_free_path_along_worst_axis_1e-16_ohm_m2": 11.4}, "ground_state": {"method": "r²SCAN", "program": "dft", "energy_above_hull_meV_per_atom": 7, "magnetic_order": "none"}, "notes_on_the_results": {"notes": ["The plasma frequency is 4.61 eV in the ab plane and 5.77 along c, with a root mean square of 5.03.", "The resistivity times λ is 11.4 × 10⁻¹⁶ Ω m² in the ab plane and 7.34 along c, with a harmonic mean of 9.63.", "The remaining notes are on the crystal's structure and ground state.", "An estimate puts this formula's other structure higher. It rests on a stored DFT result in the DFT code's r²SCAN+rVV10, shifted by a fit to the scale of the DFT code's r²SCAN. Only the shift depends on a structure that a learned potential relaxed."]}, "run_times": {"this_property": ["r²SCAN single point with band energies (9 atoms, 375 k-points, bands at 78 k-points): 13 s on 4 vCPUs (AMD EPYC).", "r²SCAN single point with band energies, 9 runs (9 atoms, 375 k-points): from 8 s (bands at 134 k-points) to 30 s (bands at 1,209 k-points) on 16 vCPUs (AMD EPYC), summing to 2.3 min.", "BoltzTraP2, band interpolation and Boltzmann transport, 5 runs (9 atoms): from 5 s (9 bands, 78 irreducible k-points) to 57 s (10 bands, 2,418 irreducible k-points) on 4 vCPUs (AMD EPYC), summing to 92 s.", "Together these used 44 vCPU-minutes."]}}